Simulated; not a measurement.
{"material": "Fd-3m ZrW₂(111) on C2/c Nb₂O₅(100)", "family": "metals on semiconductors and insulators", "design": {"substrate": "Nb2O5", "film": "ZrW2", "fit": 1}, "method": "One abrupt interface between two stoichiometric slabs in vacuum, at 0 K, with the film strained to the substrate. Indices are on the axes of each space group's standard setting. Each crystal was relaxed beforehand in r²SCAN+rVV10 in VASP. The learned potential PET-MAD ranked its faces and endings, and with D3 chose the arrangement, and but for magnetic metals and some other magnets set the film's thinning and inner displacements and each slab's far face, which DFT holds as they are. r²SCAN+rVV10 in our DFT code (PAW, 480 eV, dipole correction) relaxed up to 6 Å on each side of the interface, and the same atoms of each slab alone, for up to three pairs of endings. The values are those of the pair with the highest work of separation less the cost of its two cuts, which is the potential's less what the bare slabs gain in DFT. Band edges are those of the unstrained bulk crystals in HSE06, plus any spin–orbit shift from r²SCAN in VASP, lined up by the atoms' potentials in each slab's middle, and followed to the interface along any field there.", "check_against_measurements": {"summary": "The barriers were compared with published measurements on 249 pairs, whatever face was measured and with a pair's two barriers related by its measured gap, and were 0.45 eV off for electrons and 0.53 for holes (root mean square), with the largest misses on wide gaps. Their differences between two substrates under one metal beat predicting none, though for electrons only narrowly without the gaps of over 5 eV, but those between two metals on one substrate didn't: they were 0.44 eV off against 0.38, though 70% of those measured at 0.2 eV or more had the right sign. The works were compared with those of 62 pairs, mostly from liquid drops on ceramics or glass and then raised by 28% (the median by which the solid metals' calculated surface energies exceed their liquids' measured surface tensions), and were 0.76 J/m² too high on average, most of all on nitrides, SiC and diamond, and their differences were worse than predicting none (1.04 against 0.54 J/m²). The dipole is unchecked. Where two metals' barriers were calculated to differ by 0.65 eV or more, the measured difference was typically a third of that, so a ranking of metals is the calculation's, and may not hold in real contacts. The 25 electron barriers that were calculated at 0.6 eV or less, with 1.5 eV or more for holes, were 0.5 eV too low on average. About a fifth of the library was added after this comparison: most of its magnets, ordered alloys and semimetals, every crystal of over 24 atoms, and those with Pr, Nd or a noble gas. Eleven electron barriers with those metals, seven of them Cr's, were then 0.77 eV off, or 0.43 without Cr on BN, which was 2.2 eV too low. Three more were stopped unfinished.", "properties": {"electron barrier": {"bar": "missed, with an error in a change of substrate of 0.63 eV, against a bar of 0.40 and 1.31 for predicting no change", "least_change_taken_as_resolved": "0.65 eV"}, "hole barrier": {"bar": "missed, with an error in a change of substrate of 0.80 eV, against a bar of 0.40 and 1.71 for predicting no change", "least_change_taken_as_resolved": "0.8 eV"}}, "failed": {"a barrier's change between two metals on one substrate": "an error of 0.44 eV, against a bar of 0.40 and 0.38 for predicting no change", "work of separation": "an error in a change of 1.04 J/m², against a bar of 0.45 and 0.54 for predicting no change"}}, "known_limit": "Against measurements of liquid metals on crystals with a gap, this method's works of separation did worse than predicting no change. They are those of ideal, clean faces, and can be many times the measured ones, above all on diamond, SiC and nitrides. Our DFT code often warns that a k-mesh, which is shifted off Γ, lacks the crystal's symmetry. For 107 bulk crystals with that warning, the HSE06 gaps were within 0.1 eV of VASP's. Its effect on the slabs is untested.", "warnings": ["Nothing tests how far the two crystals would react in time, or whether this interface could be grown. Other faces, endings or oxygen contents can give very different values."], "caution": "Some of these results are doubtful; see the notes after them.", "substrate": {"formula": "Nb2O5", "space_group": "C2/c", "lattice_lengths_A": [12.77, 4.868, 5.545], "face": "(100)", "cells_in_the_ending": 1, "outer_planes_before_relaxing": "O₂, Nb₂ at 0.8 Å, O₂ at 1.2 Å, O₂ at 2.5 Å", "on_the_relaxed_bare_face": "each element's outermost atom lies at a depth of 0.0 Å for O and 0.8 Å for Nb", "hse06_gap_eV": 4.11, "r2scan_rvv10_gap_without_spin_orbit_coupling_eV": 3.09, "spin_orbit_coupling_included": true, "bare_ionisation_energy_eV": 8.77, "bare_electron_affinity_eV": 4.67}, "film": {"formula": "ZrW2", "space_group": "Fd-3m", "lattice_lengths_A": [7.607, 7.607, 7.607], "face": "(111)", "cells_in_the_ending": 1, "outer_planes_before_relaxing": "Zr, W at 0.5 Å, Zr at 1.1 Å, W₃ at 2.7 Å", "on_the_relaxed_bare_face": "each element's outermost atom lies at a depth of 0.0 Å for Zr and 0.5 Å for W", "note": "The lattice lengths are the unstrained crystal's, and the bare levels the strained film's.", "bare_work_function_eV": 3.45}, "fit": "2 cells of ZrW₂(111) on 2 of Nb₂O₅(100), with [10-1] along [001], in 54.0 Å² and 120 atoms; the film is strained by +4.5% and +3.1% in the plane and −2.6% along its normal", "values": {"electron_barrier_eV": 0.3, "hole_barrier_eV": 3.81, "work_of_separation_J_per_m2": 3.86, "shortest_distance_across_A": 2.07, "interface_dipole_eV": -1.52}, "standard_errors": {"electron_barrier_eV": 0.2, "hole_barrier_eV": 0.2, "interface_dipole_eV": 0.2}, "definitions": {"electron_barrier_eV": "The substrate's conduction edge less the Fermi level.", "hole_barrier_eV": "The Fermi level less the substrate's valence edge.", "work_of_separation_J_per_m2": "The energy to part the interface into two relaxed slabs, with the film still strained.", "shortest_distance_across_A": "The shortest distance between an atom of the substrate and one of the film.", "interface_dipole_eV": "How far joining raises the film's levels against the substrate's, from where a common vacuum level puts them.", "standard_errors": "Rough allowances for tied endings, a field in a slab, charge in r²SCAN's bands or a semimetal's gap on the k-mesh. They aren't statistical, and leave out the method's own error."}, "search": ["the learned potential PET-MAD, with D3's dispersion, relaxed 30 placings of 3 pairs of endings, and has a work of separation of 3.93 J/m² for this one", "Nb₂O₅ ends, before relaxing and in one cell of its face, in O₂, Nb₂ at 0.8 Å, O₂ at 1.2 Å, O₂ at 2.5 Å", "ZrW₂ ends, before relaxing and in one cell of its face, in Zr, W at 0.5 Å, Zr at 1.1 Å, W₃ at 2.7 Å"], "other_endings": ["in the same DFT with ZrW₂ ending in W₃, Zr at 1.6 Å, W at 2.2 Å, Zr at 2.7 Å, which ranks 1.24 J/m² behind: electron barrier 0.34 eV, hole barrier 3.76 eV, dipole −0.11 eV and work of separation 2.60 J/m², with a bare work function of 4.90 eV for ZrW₂ and W–O nearest across (its joined cell's furthest atom, of O, moved 0.94 Å; less sure, for states deep in a bare slab's gap)"], "bonding": "shortest distance across 2.07 Å (W–O, the film's atom first); contacts within 1.17 times their covalent radii and 0.7 Å of both atoms' shortest: W–O 9.3 per nm² at 2.07–2.30 Å, Zr–O 18.5 per nm² at 2.08–2.27 Å", "structure": {"cell_A": [[0.0, 5.545, 0.0], [-9.736, 0.0, 0.0], [0.0, 0.0, 43.2]], "symbols": "O O Nb Nb O O O O O O Nb Nb O O O O Nb Nb O O O O O O Nb Nb O O O O Nb Nb O O O O O O Nb Nb O O O O Nb Nb O O O O O O Nb Nb O O O O Nb Nb O O O O O O Nb Nb O O O O Nb Nb O O O O O O Nb Nb O O W W W Zr W Zr W W W Zr W Zr W W W Zr W Zr W W W Zr W Zr W W W Zr W Zr W W W Zr W Zr", "substrate_atoms": 84, "positions_from_the_learned_potential_A": [[-4.73, 5.12, 7.07], [-0.14, 2.35, 7.07], [-3.79, 3.54, 7.87], [-1.09, 0.77, 7.87], [-2.54, 2.12, 7.86], [-2.33, 4.9, 7.85], [-0.51, 0.87, 9.66], [-4.36, 3.64, 9.66], [-2.15, 2.78, 11.0], [-2.72, 0.01, 11.0], [-1.18, 1.32, 11.4], [-3.68, 4.09, 11.4], [-0.35, 4.97, 12.21], [-4.52, 2.2, 12.21], [-2.08, 1.14, 13.3], [-2.79, 3.91, 13.3], [-1.26, 4.81, 14.11], [-3.61, 2.03, 14.11], [-0.28, 3.34, 14.49], [-4.59, 0.57, 14.49], [-2.92, 2.5, 15.83], [-1.95, 5.27, 15.83], [-4.59, 4.43, 17.17], [-0.28, 1.66, 17.17], [-3.61, 2.97, 17.56], [-1.26, 0.19, 17.56], [-2.79, 1.09, 18.37], [-2.08, 3.86, 18.37], [-4.63, 2.69, 19.45], [-0.22, 0.0, 19.46], [-3.61, 0.99, 20.34], [-1.12, 3.82, 20.15], [-2.3, 5.36, 21.05], [-2.4, 2.61, 20.89], [-0.13, 3.93, 21.84], [-4.9, 1.01, 21.87], [-2.43, 1.28, 23.54], [-2.43, 3.97, 23.28], [-1.14, 5.38, 23.05], [-3.65, 2.5, 22.56], [-9.28, 4.76, 24.12], [-4.79, 5.26, 24.46], [-9.59, 5.12, 7.07], [-5.01, 2.35, 7.07], [-8.66, 3.54, 7.87], [-5.95, 0.77, 7.87], [-7.41, 2.12, 7.86], [-7.2, 4.9, 7.85], [-5.38, 0.87, 9.66], [-9.22, 3.64, 9.66], [-7.02, 2.78, 11.0], [-7.58, 0.01, 11.0], [-6.05, 1.32, 11.4], [-8.55, 4.09, 11.4], [-5.22, 4.97, 12.21], [-9.38, 2.2, 12.21], [-6.95, 1.14, 13.3], [-7.65, 3.91, 13.3], [-6.13, 4.81, 14.11], [-8.48, 2.03, 14.11], [-5.14, 3.34, 14.49], [-9.46, 0.57, 14.49], [-7.79, 2.5, 15.83], [-6.82, 5.27, 15.83], [-9.46, 4.43, 17.17], [-5.14, 1.66, 17.17], [-8.48, 2.97, 17.56], [-6.13, 0.19, 17.56], [-7.65, 1.09, 18.37], [-6.95, 3.86, 18.37], [-9.46, 2.73, 19.44], [-5.2, 5.45, 19.47], [-8.5, 1.01, 20.31], [-6.0, 3.77, 20.19], [-7.29, 5.3, 21.06], [-7.42, 2.61, 20.99], [-4.96, 3.91, 21.87], [-9.59, 1.19, 21.93], [-7.34, 1.29, 23.32], [-7.03, 3.8, 23.45], [-6.09, 5.44, 22.95], [-8.61, 2.82, 22.94], [-4.76, 2.6, 24.45], [-0.09, 2.21, 24.43], [-0.75, 5.27, 36.13], [-0.75, 2.43, 36.13], [-7.98, 3.85, 36.12], [-8.02, 1.08, 34.73], [-9.64, 3.85, 34.11], [-1.53, 1.08, 33.59], [-8.83, 2.46, 31.97], [-8.83, 5.23, 31.97], [-6.39, 1.08, 31.97], [-1.52, 1.08, 30.34], [-8.01, 1.07, 29.8], [-9.63, 3.84, 29.28], [-7.18, 5.2, 27.64], [-7.22, 2.46, 27.6], [-9.64, 1.04, 27.74], [-9.66, 3.8, 26.03], [-6.32, 3.85, 25.44], [-8.21, 0.9, 25.22], [-5.62, 2.5, 36.13], [-5.62, 5.2, 36.13], [-3.11, 1.08, 36.12], [-3.16, 3.85, 34.73], [-4.78, 1.08, 34.11], [-6.4, 3.85, 33.59], [-3.96, 5.24, 31.97], [-3.96, 2.46, 31.97], [-1.52, 3.85, 31.97], [-6.39, 3.85, 30.34], [-3.14, 3.85, 29.83], [-4.77, 1.09, 29.3], [-2.36, 2.48, 27.66], [-2.34, 5.28, 27.69], [-4.77, 3.88, 27.78], [-4.8, 1.18, 26.07], [-1.59, 1.21, 25.52], [-3.26, 4.01, 25.24]], "relaxed_positions_A": [[-4.73, 5.12, 7.07], [-0.14, 2.35, 7.07], [-3.79, 3.54, 7.87], [-1.09, 0.77, 7.87], [-2.54, 2.12, 7.86], [-2.33, 4.9, 7.85], [-0.51, 0.87, 9.66], [-4.36, 3.64, 9.66], [-2.15, 2.78, 11.0], [-2.72, 0.01, 11.0], [-1.18, 1.32, 11.4], [-3.68, 4.09, 11.4], [-0.35, 4.97, 12.21], [-4.52, 2.2, 12.21], [-2.08, 1.14, 13.3], [-2.79, 3.91, 13.3], [-1.26, 4.81, 14.11], [-3.61, 2.03, 14.11], [-0.28, 3.34, 14.49], [-4.59, 0.57, 14.49], [-2.92, 2.5, 15.83], [-1.95, 5.27, 15.83], [-4.59, 4.43, 17.17], [-0.28, 1.66, 17.17], [-3.61, 2.97, 17.56], [-1.26, 0.19, 17.56], [-2.79, 1.09, 18.37], [-2.08, 3.86, 18.37], [-4.53, 2.7, 19.47], [-0.27, 0.04, 19.39], [-3.66, 1.03, 20.27], [-1.15, 3.86, 20.22], [-2.29, 5.33, 20.99], [-2.3, 2.5, 20.87], [-0.06, 3.92, 21.82], [-4.79, 0.98, 21.94], [-2.32, 1.28, 23.63], [-2.31, 3.95, 23.32], [-1.06, 5.38, 23.08], [-3.56, 2.46, 22.55], [-9.18, 4.67, 24.12], [-4.94, 5.2, 24.49], [-9.59, 5.12, 7.07], [-5.01, 2.35, 7.07], [-8.66, 3.54, 7.87], [-5.95, 0.77, 7.87], [-7.41, 2.12, 7.86], [-7.2, 4.9, 7.85], [-5.38, 0.87, 9.66], [-9.22, 3.64, 9.66], [-7.02, 2.78, 11.0], [-7.58, 0.01, 11.0], [-6.05, 1.32, 11.4], [-8.55, 4.09, 11.4], [-5.22, 4.97, 12.21], [-9.38, 2.2, 12.21], [-6.95, 1.14, 13.3], [-7.65, 3.91, 13.3], [-6.13, 4.81, 14.11], [-8.48, 2.03, 14.11], [-5.14, 3.34, 14.49], [-9.46, 0.57, 14.49], [-7.79, 2.5, 15.83], [-6.82, 5.27, 15.83], [-9.46, 4.43, 17.17], [-5.14, 1.66, 17.17], [-8.48, 2.97, 17.56], [-6.13, 0.19, 17.56], [-7.65, 1.09, 18.37], [-6.95, 3.86, 18.37], [-9.45, 2.79, 19.42], [-5.2, 5.48, 19.46], [-8.61, 1.07, 20.26], [-6.03, 3.83, 20.31], [-7.38, 5.37, 20.97], [-7.4, 2.59, 21.03], [-4.77, 3.84, 21.93], [-9.6, 1.19, 21.95], [-7.33, 1.21, 23.37], [-6.9, 3.72, 23.56], [-6.13, 5.29, 22.63], [-8.52, 2.83, 22.95], [-4.64, 2.5, 24.44], [0.03, 2.2, 24.46], [-0.73, 5.19, 36.12], [-0.73, 2.35, 36.12], [-7.96, 3.77, 36.11], [-8.01, 1.0, 34.72], [-9.63, 3.78, 34.1], [-1.51, 1.0, 33.58], [-8.81, 2.39, 31.96], [-8.81, 5.16, 31.96], [-6.37, 1.0, 31.96], [-1.51, 1.0, 30.33], [-7.99, 1.0, 29.82], [-9.61, 3.77, 29.28], [-7.16, 5.12, 27.65], [-7.2, 2.37, 27.63], [-9.63, 0.99, 27.74], [-9.64, 3.74, 26.07], [-6.24, 3.75, 25.52], [-8.17, 0.83, 25.23], [-5.6, 2.42, 36.12], [-5.6, 5.13, 36.12], [-3.1, 1.0, 36.11], [-3.14, 3.78, 34.72], [-4.76, 1.0, 34.1], [-6.38, 3.77, 33.58], [-3.94, 5.16, 31.96], [-3.94, 2.39, 31.96], [-1.5, 3.78, 31.96], [-6.37, 3.78, 30.33], [-3.11, 3.79, 29.84], [-4.75, 1.01, 29.29], [-2.33, 2.43, 27.65], [-2.32, 5.21, 27.69], [-4.75, 3.8, 27.77], [-4.78, 1.11, 26.06], [-1.51, 1.13, 25.56], [-3.27, 3.96, 25.22]], "largest_force_eV_per_A": 0.058}, "notes_on_the_results": {"warnings": ["Alone, the slab of Nb₂O₅ has states deep in its gap, as a face that isn't fully reconstructed does. Its bare levels, the dipole and the work may therefore be far from a real surface's, and so may the line-up where the crystals hardly bond.", "The Fermi level has reached r²SCAN's own conduction band, whose carriers hold it back, so the barriers are less sure. The edges are read just behind the relaxed atoms.", "The joined cell has rearranged, moving an atom of O in Nb₂O₅ by 2.3 Å, and another search could end elsewhere.", "The crystals have begun to react or mix, and the values include that. These atoms have lost at least half of their shortest bonds to their own crystal, and are bonded to the other: 2 O of Nb₂O₅ (from Nb to Zr) and 1 O of Nb₂O₅ (from Nb to W)."]}, "run_times": ["structure search with the learned potential PET-MAD and D3 (120 atoms): 366 s on 16 vCPUs (AMD EPYC).", "r²SCAN+rVV10 potentials and edges of a bulk crystal in our DFT code (14 atoms): 8 s on 16 vCPUs (Intel Xeon).", "HSE06 band edges of a bulk crystal in our DFT code (14 atoms): 19 s on 16 vCPUs (Intel Xeon).", "r²SCAN+rVV10 relaxation of a slab in our DFT code, 5 runs (36 to 120 atoms): 59 to 990 s each on 16 vCPUs (AMD EPYC, Intel Xeon).", "r²SCAN+rVV10 single point of a slab in our DFT code, 5 runs (36 to 120 atoms): 21 to 345 s each on 16 vCPUs (AMD EPYC)."]}